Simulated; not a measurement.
{"property": "nucleation of a metal on a surface: a small cluster, flat against heaped", "metal": "Zn", "atoms": 4, "substrate": "Cu(100)", "series": ["Zn clusters on Cu(100), by the number of atoms", "Clusters of 4 atoms on Cu(100), by the metal", "Clusters of 4 Zn atoms, by the substrate"], "slab": "The slab was cut from the bulk crystal, and its lowest 32 atoms are held. Its cell has 80 atoms.", "method": "Plane-wave PAW DFT, with a dipole correction, a 3×3 k-mesh and 0.15 eV of Gaussian smearing, from which the energies are extrapolated to none. r²SCAN+rVV10 (cutoff 450 eV) chose the structures. RPBE (420 eV) and PBEsol (420 eV) relaxed those again wherever they give a value, with no wider search. Each of these has its own lattice constant. In the DFT code each final energy had a search for lower electronic states with collinear spins, which doesn't try every magnetic order. There is no spin–orbit, zero-point or thermal term, and no vibrations were calculated. The free atom is in each method's lowest state, which needn't be the real atom's.", "search": "The learned potentials PET-MAD-S v1.6.0 and PET-OMat-S v1.0.0 (with D3) relaxed 200 random, grown and altered starts, and any that split or came within 4.3 Å of its periodic image was dropped. r²SCAN+rVV10 at 450 eV on a 2×2 k-mesh shifted off Γ began to relax 11 of their low structures, and went on with 6, of which 4 had the full settings. A potential also chose some of the relaxations' steps, but every structure here ends on DFT's own forces (at most 0.06 eV/Å, or 0.08 in the other relaxed methods).", "definitions": "A cluster is heaped if an atom sits on top of others, or stands over 1.2 Å above one and clearly further from the slab, so an upright one counts. Any other is called flat, and can be tilted, puckered or even three-dimensional. Either may be a saddle. One under which a bond of the slab has parted counts apart, as reacted. Reactions, alloying and defects weren't searched for. But for their difference, the energies are of the lower of flat and heaped, and a positive binding is a gain.", "known_errors": "This method missed our own marks against measurements. In r²SCAN+rVV10, dimers' binding on metals had a median error of 47% (0.09 eV; always guessing the measured median gives 34%), too strong in 6 of 14, with the right sign in 10 of 11 changes over 0.1 eV. Lone atoms' binding, nearly all on metals, had a median error of 26% (0.53 eV; always guessing the measured median gives 15%), too strong in 21 of 26, with the right sign in 48 of 62 changes over 0.1 eV. Whether the flat cluster of six is the lower gave the observed wetting in 50 of 59 pairs, and wrongly said 'wets' in 9 and 'does not wet' in 0, while guessing that metals alone are wetted gets 50. No nitride, silica or passivated face was among these. A search of twice the effort from another seed, on 25 random pairs of this sort, ended over 0.1 eV lower for 8 of 129 structures and as much higher for 1 (by at most 1.2 eV, or 11% of that one's binding against free atoms). It found 6 forms that the first hadn't, and missed 3. With a denser mesh (and a metal one layer thicker) or a wider sheet, the binding per atom of 12 clusters of four against free atoms moved by at most 0.09 eV (2%). Heaped less flat moved by at most 0.11 eV (10% of its mean size), but for one case whose new search missed the lowest heap, by 2.0 eV.", "doubts": ["Some of these results are doubtful; see the notes after them."], "energies_eV": {"heaped less flat, for the whole cluster (positive if flat is lower)": {"r²SCAN+rVV10": 1.2, "RPBE": 0.68, "PBEsol": 1.13}, "binding per atom, against lone adatoms": {"r²SCAN+rVV10": 0.12, "RPBE": 0.06, "PBEsol": 0.11}, "binding of the last atom, against a lone adatom": {"r²SCAN+rVV10": 0.14, "RPBE": 0.06, "PBEsol": 0.12}, "energy per atom over the bulk metal": {"r²SCAN+rVV10": -0.15, "RPBE": -0.16, "PBEsol": -0.16}, "binding per atom, against free atoms": {"r²SCAN+rVV10": 1.84, "RPBE": 0.9, "PBEsol": 1.74}, "binding against two clusters, of 2 and 2 atoms": {"r²SCAN+rVV10": 0.15, "RPBE": 0.07, "PBEsol": 0.13}}, "agreement_on_the_sign": {"heaped less flat, for the whole cluster (positive if flat is lower)": "all 3 methods agree", "binding per atom, against lone adatoms": "all 3 methods agree"}, "structures_in_r²SCAN+rVV10": {"surface_cell_ang": [[10.07, 0.0], [0.0, 10.07]], "flat": {"shape": "planar", "raised_atoms": 0, "distances_between_neighbours_ang": [2.54, 2.55, 2.59], "each_atom's_nearest_in_the_slab_ang": ["Cu 2.48, Cu 2.48, Cu 2.50, Cu 2.52", "Cu 2.43, Cu 2.44, Cu 2.45, Cu 2.47", "Cu 2.42, Cu 2.46, Cu 2.46, Cu 2.48", "Cu 2.44, Cu 2.46, Cu 2.46, Cu 2.52"], "heights_over_the_clean_slab's_highest_atom_but_H_ang": [1.76, 1.69, 1.69, 1.71], "largest_move_of_a_slab_atom_but_H_ang": 0.09, "bader_charge_e": 0.47, "atoms'_Hirshfeld_moments_muB": [0.0, 0.0, 0.0, 0.0], "moment_of_the_cell_muB": 0.0, "work_function_eV": 4.28, "binding_within_the_cluster_lifted_off_and_frozen_eV": 0.37, "binding_of_that_frozen_cluster_to_the_slab_eV": 6.99, "distance_to_its_periodic_image_ang": 5.0, "atoms_from_its_middle_ang": ["Zn -0.65 -0.66 0.04", "Zn -3.18 -0.64 -0.02", "Zn 1.92 1.95 -0.02", "Zn 1.91 -0.64 0.00"], "nearest_slab_atoms_ang": ["Cu 3.16 3.20 -1.68", "Cu -4.45 -1.89 -1.68", "Cu 3.16 -1.90 -1.67", "Cu -4.42 0.65 -1.68", "Cu -1.91 -1.95 -1.66", "Cu 0.62 3.20 -1.68", "Cu 0.63 -1.95 -1.65", "Cu 3.21 0.63 -1.65", "Cu -1.91 0.70 -1.66", "Cu 0.57 0.69 -1.67"]}, "heaped": {"shape": "planar", "raised_atoms": 1, "distances_between_neighbours_ang": [2.52, 2.52, 2.58, 2.62], "each_atom's_nearest_in_the_slab_ang": ["Cu 2.48, Cu 2.48, Cu 2.51, Cu 2.51", "Cu 2.43, Cu 2.43, Cu 2.48, Cu 2.48", "Cu 2.43, Cu 2.43, Cu 2.50, Cu 2.50", "Cu 4.09"], "heights_over_the_clean_slab's_highest_atom_but_H_ang": [1.74, 1.69, 1.71, 3.92], "largest_move_of_a_slab_atom_but_H_ang": 0.08, "bader_charge_e": 0.38, "atoms'_Hirshfeld_moments_muB": [0.0, 0.0, 0.0, 0.0], "moment_of_the_cell_muB": 0.0, "work_function_eV": 4.11, "binding_within_the_cluster_lifted_off_and_frozen_eV": 0.6, "binding_of_that_frozen_cluster_to_the_slab_eV": 5.56, "distance_to_its_periodic_image_ang": 4.9, "atoms_from_its_middle_ang": ["Zn 0.00 -0.35 -0.52", "Zn 0.00 -2.87 -0.58", "Zn 0.00 2.28 -0.56", "Zn 0.01 0.94 1.65"], "nearest_slab_atoms_ang": ["Cu -1.27 3.49 -2.24", "Cu 1.27 3.49 -2.24", "Cu -1.27 -4.12 -2.24", "Cu 1.27 -4.12 -2.24", "Cu -1.33 -1.57 -2.22", "Cu 1.32 -1.57 -2.22", "Cu -1.31 0.95 -2.23", "Cu 1.30 0.95 -2.23"]}}, "lone_adatom": {"binding_against_the_free_atom_eV": {"r²SCAN+rVV10": 1.72, "RPBE": 0.84, "PBEsol": 1.63}, "in_r²SCAN+rVV10": {"each_atom's_nearest_in_the_slab_ang": ["Cu 2.45, Cu 2.45, Cu 2.45, Cu 2.45"], "heights_over_the_clean_slab's_highest_atom_but_H_ang": [1.69], "largest_move_of_a_slab_atom_but_H_ang": 0.05, "bader_charge_e": 0.13, "atoms'_Hirshfeld_moments_muB": [0.0], "moment_of_the_cell_muB": 0.0, "work_function_eV": 4.48}}, "free_atom's_unpaired_electrons": {"r²SCAN+rVV10": 0.0, "RPBE": 0.0, "PBEsol": 0.0}, "bulk_metal_cohesive_energy_eV": {"r²SCAN+rVV10": 1.69, "RPBE": 0.74, "PBEsol": 1.58}, "clean_slab_in_r²SCAN+rVV10": {"work_function_eV": 4.6}, "other_runs": "Those of the lone adatom, the clean slab and the other references are in this pair's record of two atoms, and each smaller cluster's in its own.", "notes_on_the_results": {"doubts": ["With 4 Zn a learned potential gave a lower structure that came too near its periodic image, such as an endless chain, so a larger cell may hold a lower and longer shape."]}, "run_times": ["search for a cluster's structures on the learned potential PET-MAD-S v1.6.0 (84 atoms): 368 s on 8 vCPUs (Intel Xeon).", "search for a cluster's structures on the learned potential PET-OMat-S v1.0.0 (84 atoms): 239 s on 8 vCPUs (AMD EPYC).", "r²SCAN+rVV10 points of a first look at a cluster (first steps chosen on PET-MAD-S v1.6.0, corrected to them), in the DFT code, 5 runs (84 atoms): 18 to 28 s each on one H100.", "r²SCAN+rVV10 points of a first look at a cluster (first steps chosen on PET-OMat-S v1.0.0, corrected to them), in the DFT code, 6 runs (84 atoms): 16 to 19 s each on one H100.", "r²SCAN+rVV10 points that relax a cluster (first steps chosen on PET-OMat-S v1.0.0, corrected to them), in the DFT code (84 atoms): 13 s on one H100.", "r²SCAN+rVV10 points that relax a cluster, with the search for lower states (first steps chosen on PET-OMat-S v1.0.0, corrected to them), in the DFT code, 2 runs (84 atoms): 36 to 58 s each on one H100.", "r²SCAN+rVV10 points that relax a cluster, with the search for lower states (first steps chosen on PET-MAD-S v1.6.0, corrected to them), in the DFT code, 2 runs (84 atoms): 39 to 41 s each on one H100.", "RPBE points that relax a cluster, with the search for lower states (first steps chosen on PET-OMat-S v1.0.0, corrected to them), in the DFT code (84 atoms): 28 s on one H100.", "PBEsol points that relax a cluster, with the search for lower states (first steps chosen on PET-OMat-S v1.0.0, corrected to them), in the DFT code (84 atoms): 31 s on one H100.", "r²SCAN+rVV10 single points of a cluster lifted off its slab, with the search for lower states, in the DFT code, 2 runs (4 atoms): 9 s each on one H100.", "RPBE points that relax a cluster, with the search for lower states (first steps chosen on PET-MAD-S v1.6.0, corrected to them), in the DFT code (84 atoms): 47 s on one H100.", "PBEsol points that relax a cluster, with the search for lower states (first steps chosen on PET-MAD-S v1.6.0, corrected to them), in the DFT code (84 atoms): 33 s on one H100."]}